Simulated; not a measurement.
{"property": "nucleation of a metal on a surface: a small cluster, flat against heaped", "metal": "Co", "atoms": 6, "substrate": "β-Si₃N₄(10-10) with 4.5 NH₂ and 4.5 NH per nm²", "series": ["Co clusters on β-Si₃N₄(10-10) with 4.5 NH₂ and 4.5 NH per nm², by the number of atoms", "Clusters of 6 atoms on β-Si₃N₄(10-10) with 4.5 NH₂ and 4.5 NH per nm², by the metal", "Clusters of 6 Co atoms, by the substrate"], "slab": "The slab was cut from the bulk crystal, with six planes of Si. Its lowest layers are held at the bulk's places, and their cut bonds are capped with H. Its top was annealed with the learned potential PET-MAD-S 1.6, and r²SCAN+rVV10 then chose among several forms. Its cell has 120 atoms.", "method": "Plane-wave PAW DFT, with a dipole correction, a 2×2 k-mesh and 0.03 eV of Gaussian smearing, from which the energies are extrapolated to none. r²SCAN+rVV10 (cutoff 510 eV) chose the structures. PBEsol (510 eV) and rev-vdW-DF2 (510 eV) relaxed those again wherever they give a value, with no wider search. All are on r²SCAN+rVV10's lattice. HSE06+D3(BJ) (510 eV) gives single points on r²SCAN+rVV10's structures. In the DFT code each final energy had a search for lower electronic states with collinear spins, which doesn't try every magnetic order. There is no spin–orbit, zero-point or thermal term, and no vibrations were calculated. The free atom is in each method's lowest state, which needn't be the real atom's.", "search": "The learned potentials PET-MAD-S v1.6.0 and PET-OMat-S v1.0.0 (with D3) and a third one relaxed 542 random, grown and altered starts, and any that split or came within 4.3 Å of its periodic image was dropped. r²SCAN+rVV10 at 450 eV on a 1×1 k-mesh shifted off Γ began to relax 19 of their low structures, and went on with 6, of which 2 had the full settings. A potential also chose some of the relaxations' steps, but every structure here ends on DFT's own forces (at most 0.06 eV/Å, or 0.08 in the other relaxed methods).", "definitions": "A cluster is heaped if an atom sits on top of others, or stands over 1.2 Å above one and clearly further from the slab, so an upright one counts. Any other is called flat, and can be tilted, puckered or even three-dimensional. Either may be a saddle. One under which a bond of the slab has parted counts apart, as reacted. Reactions, alloying and defects weren't searched for. But for their difference, the energies are of the lower of flat and heaped, and a positive binding is a gain.", "known_errors": "This method missed our own marks against measurements. In r²SCAN+rVV10, dimers' binding on metals had a median error of 47% (0.09 eV; always guessing the measured median gives 34%), too strong in 6 of 14, with the right sign in 10 of 11 changes over 0.1 eV. Lone atoms' binding, nearly all on metals, had a median error of 26% (0.53 eV; always guessing the measured median gives 15%), too strong in 21 of 26, with the right sign in 48 of 62 changes over 0.1 eV. Whether the flat cluster of six is the lower gave the observed wetting in 50 of 59 pairs, and wrongly said 'wets' in 9 and 'does not wet' in 0, while guessing that metals alone are wetted gets 50. No nitride, silica or passivated face was among these. A search of twice the effort from another seed, on 25 random pairs of this sort, ended over 0.1 eV lower for 8 of 129 structures and as much higher for 1 (by at most 1.2 eV, or 11% of that one's binding against free atoms). It found 6 forms that the first hadn't, and missed 3. With a denser mesh (and a metal one layer thicker) or a wider sheet, the binding per atom of 12 clusters of four against free atoms moved by at most 0.09 eV (2%). Heaped less flat moved by at most 0.11 eV (10% of its mean size), but for one case whose new search missed the lowest heap, by 2.0 eV.", "doubts": ["Some of these results are doubtful; see the notes after them."], "note": "Its flat form's atoms differ in height by 1.2 Å, so that form isn't a level layer.", "energies_eV": {"heaped less flat, for the whole cluster (positive if flat is lower)": {"r²SCAN+rVV10": -1.26, "PBEsol": -1.79, "rev-vdW-DF2": -1.47, "HSE06+D3(BJ)": -1.0}, "binding per atom, against lone adatoms": {"r²SCAN+rVV10": 1.53, "PBEsol": 2.46, "rev-vdW-DF2": 2.08, "HSE06+D3(BJ)": 0.99}, "binding of the last atom, against a lone adatom": {"r²SCAN+rVV10": 1.99, "PBEsol": 3.3, "rev-vdW-DF2": 2.87}, "energy per atom over the bulk metal": {"r²SCAN+rVV10": 1.98, "PBEsol": 2.08, "rev-vdW-DF2": 1.92}, "binding per atom, against free atoms": {"r²SCAN+rVV10": 2.91, "PBEsol": 3.74, "rev-vdW-DF2": 3.25, "HSE06+D3(BJ)": 2.06}, "binding against two clusters, of 4 and 2 atoms": {"r²SCAN+rVV10": 2.69, "PBEsol": 3.85, "rev-vdW-DF2": 3.28, "HSE06+D3(BJ)": 1.38}, "binding against two clusters, of 3 and 3 atoms": {"r²SCAN+rVV10": 2.86, "PBEsol": 3.21, "rev-vdW-DF2": 3.57}}, "agreement_on_the_sign": {"heaped less flat, for the whole cluster (positive if flat is lower)": "all 4 methods agree", "binding per atom, against lone adatoms": "all 4 methods agree"}, "structures_in_r²SCAN+rVV10": {"surface_cell_ang": [[11.56, 0.0], [-1.57, 11.45]], "flat": {"shape": "three-dimensional", "raised_atoms": 0, "distances_between_neighbours_ang": [2.18, 2.19, 2.25, 2.26, 2.28, 2.29, 2.33, 2.35, 2.44, 3.18], "each_atom's_nearest_in_the_slab_ang": ["H 2.59", "H 2.82", "N 2.05", "N 2.02", "N 2.04", "H 2.48"], "heights_over_the_clean_slab's_highest_atom_but_H_ang": [1.32, 1.5, 0.36, 0.51, 0.33, 1.15], "largest_move_of_a_slab_atom_but_H_ang": 0.45, "bader_charge_e": -0.03, "atoms'_Hirshfeld_moments_muB": [1.8, 2.2, 1.8, 1.9, 1.9, 2.4], "moment_of_the_cell_muB": 12.0, "highest_filled_and_lowest_empty_level_on_the_mesh_from_the_vacuum_eV": [-3.46, -2.71], "binding_within_the_cluster_lifted_off_and_frozen_eV": 12.12, "binding_of_that_frozen_cluster_to_the_slab_eV": 4.08, "distance_to_its_periodic_image_ang": 7.4, "atoms_from_its_middle_ang": ["Co -0.04 -0.49 0.46", "Co -1.66 1.32 0.64", "Co 0.19 1.57 -0.50", "Co -2.18 -0.56 -0.35", "Co 2.01 0.12 -0.53", "Co 1.68 -1.96 0.29"], "nearest_slab_atoms_ang": ["N -3.33 -2.15 -0.83", "N 3.60 1.36 -0.83", "N 1.26 3.28 -0.84", "H 0.57 4.01 -0.57", "H 4.40 0.79 -0.53", "H 1.90 -2.35 -2.15", "H -2.17 1.21 -2.13", "H -2.83 -2.99 -0.50", "H -4.23 -2.06 -0.37", "H -0.07 -0.62 -2.13", "H 2.06 3.41 -0.23", "H 3.62 2.21 -0.28", "N 2.66 0.36 -3.24", "N 0.47 2.28 -3.26", "H -5.19 -0.16 -0.22", "Si 3.72 1.56 -2.59", "Si -3.44 -2.23 -2.60", "H -0.83 -3.67 -0.33", "Si 1.51 3.47 -2.58", "N -4.04 -0.68 -3.07", "H 5.06 -1.22 -0.47", "N -0.03 -0.53 -3.16", "Si 1.01 0.68 -3.73"]}, "heaped": {"shape": "three-dimensional", "raised_atoms": 3, "distances_between_neighbours_ang": [2.22, 2.22, 2.28, 2.31, 2.31, 2.31, 2.32, 2.32, 2.35, 2.36, 2.44, 2.57, 3.09], "each_atom's_nearest_in_the_slab_ang": ["H 4.39", "H 2.73, H 3.00", "N 2.21", "N 2.11", "N 2.17, N 2.19, H 2.32, H 2.36", "H 2.80, H 3.00"], "heights_over_the_clean_slab's_highest_atom_but_H_ang": [2.76, 1.15, 0.96, 0.88, -0.61, 1.17], "largest_move_of_a_slab_atom_but_H_ang": 0.33, "bader_charge_e": 0.01, "atoms'_Hirshfeld_moments_muB": [2.6, 2.3, 2.3, 2.2, 2.0, 2.3], "moment_of_the_cell_muB": 14.0, "highest_filled_and_lowest_empty_level_on_the_mesh_from_the_vacuum_eV": [-3.59, -2.97], "binding_within_the_cluster_lifted_off_and_frozen_eV": 14.35, "binding_of_that_frozen_cluster_to_the_slab_eV": 3.11, "distance_to_its_periodic_image_ang": 9.3, "atoms_from_its_middle_ang": ["Co 0.02 0.04 1.71", "Co -1.17 1.01 0.10", "Co 1.11 1.28 -0.09", "Co -1.13 -1.29 -0.17", "Co 0.01 -0.01 -1.66", "Co 1.16 -1.02 0.12"], "nearest_slab_atoms_ang": ["N -2.41 -2.76 -0.98", "N 1.03 -1.01 -3.30", "N -1.14 0.87 -3.31", "N 2.44 2.80 -0.98", "H -1.71 1.26 -2.56", "H 1.53 -1.55 -2.60", "H -2.07 -3.67 -0.64", "H -3.35 -2.57 -0.64", "H 2.10 3.66 -0.57", "H 3.34 2.56 -0.58", "H -0.16 3.72 -0.68", "H 3.71 0.34 -0.68", "H -0.01 -3.98 -0.52", "H -3.95 -0.57 -0.52", "N 1.54 1.78 -3.51", "Si 2.09 0.20 -3.96", "Si -0.10 2.11 -3.96", "Si -2.40 -2.75 -2.73", "Si 0.11 -2.10 -4.30", "Si -2.09 -0.19 -4.30"]}}, "states_in_HSE06+D3(BJ)": {"flat": {"moment_of_the_cell_muB": 12.0, "highest_filled_and_lowest_empty_level_on_the_mesh_from_the_vacuum_eV": [-3.26, -2.36]}, "heaped": {"moment_of_the_cell_muB": 14.0, "highest_filled_and_lowest_empty_level_on_the_mesh_from_the_vacuum_eV": [-3.77, -2.37]}, "clean slab": {"band_edges_from_the_vacuum_on_a_2x2_mesh_through_Gamma_eV": [-5.44, -0.76]}, "D3's_part_of_heaped_less_flat_which_can_jump_with_coordination_eV": 0.19}, "lone_adatom": {"binding_against_the_free_atom_eV": {"r²SCAN+rVV10": 1.38, "PBEsol": 1.28, "rev-vdW-DF2": 1.17, "HSE06+D3(BJ)": 1.07}, "in_r²SCAN+rVV10": {"each_atom's_nearest_in_the_slab_ang": ["N 2.03"], "heights_over_the_clean_slab's_highest_atom_but_H_ang": [0.7], "largest_move_of_a_slab_atom_but_H_ang": 0.32, "bader_charge_e": -0.03, "atoms'_Hirshfeld_moments_muB": [2.8], "moment_of_the_cell_muB": 3.0, "highest_filled_and_lowest_empty_level_on_the_mesh_from_the_vacuum_eV": [-3.72, -1.8]}}, "free_atom's_unpaired_electrons": {"r²SCAN+rVV10": 3.0, "PBEsol": 3.0, "rev-vdW-DF2": 3.0, "HSE06+D3(BJ)": 3.0}, "bulk_metal_cohesive_energy_eV": {"r²SCAN+rVV10": 4.89, "PBEsol": 5.82, "rev-vdW-DF2": 5.17}, "fcc_Co_over_the_hcp_that_is_the_reference_eV": {"r²SCAN+rVV10": -0.04, "PBEsol": 0.02, "rev-vdW-DF2": 0.02}, "clean_slab_in_r²SCAN+rVV10": {"band_edges_from_the_vacuum_on_a_2x2_mesh_through_Gamma_eV": [-4.8, -0.71]}, "other_runs": "Those of the lone adatom, the clean slab and the other references are in this pair's record of two atoms, and each smaller cluster's in its own.", "notes_on_the_results": {"doubts": ["Under the lone adatom, a slab atom over 4.5 Å away moved by 1.2 Å, so its energy may include a change of the surface itself.", "Under the flat cluster of 5, a slab atom over 4.5 Å away moved by 1.1 Å, so its energy may include a change of the surface itself.", "Under the flat cluster, a slab atom over 4.5 Å away moved by 1.2 Å, so its energy may include a change of the surface itself.", "An atom of the heaped cluster lies 0.6 Å below the slab's highest atom but H, and so in the surface or a hollow of it.", "With 5 Co a reacted structure lies lower in r²SCAN+rVV10, so the intact ones that the energies use are only metastable.", "The program questioned the state or energy of the heaped cluster of 5 in r²SCAN+rVV10 (unconfirmed_state), the flat cluster in HSE06+D3(BJ) (lost_charge_order) and the heaped cluster in HSE06+D3(BJ) (dispersion_reference_change)."]}, "run_times": ["relaxations with a learned potential, and not DFT, 5 runs (126 atoms): 1 to 23 s each on one shared H100.", "search for a cluster's structures on the learned potential PET-MAD-S v1.6.0 (126 atoms): 1,445 s on 8 vCPUs (AMD EPYC).", "search for a cluster's structures on the learned potential PET-OMat-S v1.0.0 (126 atoms): 1,431 s on 8 vCPUs (AMD EPYC).", "r²SCAN+rVV10 points of a first look at a cluster, in the DFT code, 11 runs (126 atoms): 254 to 570 s each on 8 vCPUs (AMD EPYC, AMD EPYC 9755, Intel Xeon).", "r²SCAN+rVV10 points of a first look at a cluster (first steps chosen on PET-MAD-S v1.6.0, corrected to them), in the DFT code, 5 runs (126 atoms): 211 to 683 s each on 8 vCPUs (AMD EPYC, AMD EPYC 9755, Intel Xeon).", "r²SCAN+rVV10 points of a first look at a cluster (first steps chosen on PET-OMat-S v1.0.0, corrected to them), in the DFT code, 3 runs (126 atoms): 199 to 564 s each on 8 vCPUs (AMD EPYC, AMD EPYC 9755).", "r²SCAN+rVV10 points that relax a cluster, in the DFT code, 3 runs (126 atoms): 581 to 2,107 s each on 8 vCPUs (AMD EPYC 9755, Intel Xeon).", "r²SCAN+rVV10 points that relax a cluster (first steps chosen on PET-OMat-S v1.0.0, corrected to them), in the DFT code, 2 runs (126 atoms): 565 to 2,403 s each on 8 vCPUs (Intel Xeon).", "r²SCAN+rVV10 points that relax a cluster (first steps chosen on PET-MAD-S v1.6.0, corrected to them), in the DFT code (126 atoms): 958 s on 8 vCPUs (AMD EPYC 9755).", "r²SCAN+rVV10 points that relax a cluster, with the search for lower states, in the DFT code, 2 runs (126 atoms): 2,089 to 3,007 s each on 16 vCPUs (AMD EPYC 9755, Intel Xeon).", "PBEsol points that relax a cluster, with the search for lower states, in the DFT code, 2 runs (126 atoms): 764 to 1,381 s each on 16 vCPUs (AMD EPYC, Intel Xeon).", "rev-vdW-DF2 points that relax a cluster, with the search for lower states, in the DFT code, 2 runs (126 atoms): 1,026 to 1,195 s each on 16 vCPUs (AMD EPYC, Intel Xeon).", "HSE06+D3(BJ) single point of a cluster on its slab, with the search for lower states, in the DFT code, 2 runs (126 atoms): 10,146 to 13,620 s each on 32 vCPUs (Intel Xeon).", "r²SCAN+rVV10 single points of a cluster lifted off its slab, with the search for lower states, in the DFT code, 2 runs (6 atoms): 610 to 945 s each on 8 vCPUs (Intel Xeon)."]}